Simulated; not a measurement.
{"film": "amorphous In–Ga oxide (In:Ga = 2:1)", "defect": "one added F", "series": "Added F atoms in amorphous In–Ga oxide (In:Ga = 2:1), from site to site", "method": "Plane-wave PAW DFT in our DFT code, at the one k-point (¼, ¼, ¼) and at the film's own fixed lattice. r²SCAN found the structures, with the middle of a smooth cutoff at 330 eV in the searches and then at 540 eV. HSE06, DD-PBE0 and HISS are single points at those structures, at 510 eV. DD-PBE0 has 1/ε∞ = 0.259 of exact exchange, by the film's calculated ε∞, and HISS is a double range-separated hybrid. An even number of electrons was relaxed without spin, and then tested for a lower magnetic state in r²SCAN, but not in the hybrids. \"HSE06, relaxed\" is no single point, but has each structure converged again in HSE06. At each charge DFT relaxed starting structures about the site. Where a first round of those gave a form of the wanted sort, with an even number of electrons, a learned potential proposed more. The lowest form of that sort was taken, which needn't be the lowest in the cell. Where hops were searched, it then settled, step by step, into any lower minimum that it reaches with its charge kept, either over less than 0.2 eV or, if that minimum is no hop away, by a way no higher than its lowest hop. The film wasn't annealed about it. Only the ion F⁻ was searched, between the film's atoms or in the place of an O that it pushes out. The first starts lay within about 3.5 Å of the chosen O, and were followed wherever they relaxed to. A hop moves the defect by over 1.5 Å, or changes which anions are bonded to each other. It keeps its charge all the way, and in r²SCAN has a barrier back of at least 0.15 eV. Ways on which the charge leaves for a band weren't aimed at, and don't count. A move of under 2.5 Å counts only if the ion both loses a metal and gains one. Changing places with an O was hardly searched. A hop may only cross the void that it's in, and leaving that can take several times as much, so the lowest doesn't show how mobile it is. A hop's barrier is r²SCAN's highest saddle over the start, with no zero-point energy or correction for images. Where it has several, those within 0.1 eV of that one were tested too, and some lower ones, as where its prefactor is large. Its rate adds the waiting time over any of them that lengthens the wait by a quarter or more in some method. An untested one may still be the slowest. A rate is along that one way, and counts no time in any minimum but the start. A hop's end may fall further. A single hop may be undone, so these aren't the activation energies of diffusion. Climbing-image nudged elastic bands (NEBs) ran towards the likeliest neighbouring minima. A saddle was sought at each hump, and any that converged was relaxed down both sides, until saddles, or NEBs with no hump, joined the two ends, or a few rounds had run. The lowest hops found are given, with each sort of end in turn. Rates are from harmonic transition-state theory with quantum modes and no thermal expansion, times Skodje and Truhlar's tunnelling factor for a parabolic barrier. A prefactor is one saddle's rate divided by exp(−barrier/kT), so it includes the zero-point energy, which the barrier leaves out. Every method's rate has r²SCAN's prefactor, in which any other mode within 15 cm⁻¹ of zero counts as 15. The modes are the whole cell's, at the lower cutoff. Structures and charges are r²SCAN's. A way that was still unjoined after a few rounds of NEBs was dropped, unless those put it under every joined hop, in which case more were run. In, Ga and Zn count as bonded to O, F or N within 2.65, 2.35 and 2.5 Å, and to Cl within 0.35 more. Two anions are bonded within 2.1 Å, or 2.3 with Cl. A metal's count of O leaves out an added O₂. Its bond to O is broken or made if it passes that length by 0.15 Å on both sides.", "film's_making": "The film is modelled by 8 cubic, periodic and stoichiometric cells of 180 atoms, with no surface and no hydrogen of their own. A learned potential cooled each from a melt, at 10 K/ps from 1,900 to 700 K, at no pressure. r²SCAN relaxed the cells to zero pressure, though a cube keeps a shear stress of about 1 GPa, and aged them: it put a vacancy (neutral, and +2) or a proton at each O, or a hydride beside each metal atom, relaxed, undid that and relaxed again, and kept any form that was over 0.04 eV lower with no O–O or metal–metal bond. A wider search can still find lower ones. A sputtered or ALD film isn't made so, and its structure may differ.", "known_errors": "At 14 sites of seven such defects in two compositions, r²SCAN's search was repeated with about twice the starts and paths. Two, of F and Cl in an O's place, found lower starts and hadn't ended. Of the others' 14 lowest barriers, eight stayed within 0.05 eV, and six fell, by 3 to 23%, so a lower hop is often missed. Converged again in cells four times as large, in r²SCAN at the lower cutoff, 13 barriers moved by 0.06 eV (root mean square; 4% of their mean), and one of them by about 20%. Another, which moves 26 atoms, didn't converge there. At the same structures, 94 r²SCAN barriers, none of them O₂'s, differed in VASP by 0.05 eV (root mean square; 4% of their mean), and the oxide ion's by 9%. Against the RPA at the same structures, 131 barriers of F, Cl, N₂ and the oxide ion differed by 8% in r²SCAN, 4% in HSE06, 5% in DD-PBE0 and 14% in HISS (root mean squares, over their mean of 1.3 eV). These defects' prefactors weren't tested, and nor was the harmonic approximation.", "lab_check": "We know of no measured barrier or rate that is surely this defect's, so these values are unchecked.", "cell": {"atoms": "In48 Ga24 O108", "side_Å": 13.19, "film's_density_g/cm³": 6.44}, "site": "cell 4, site 85, an O that was chosen at random, apart from its cell's others", "charges": [{"charge": "−1", "start": {"it_is": "a fluoride ion", "its_anions": [{"atom": "F", "its_metals_(and_how_many_O_each_has)": "Ga at 1.98 Å (4 O), In at 2.21 Å (6 O), In at 2.35 Å (5 O)", "Bader_charge_e": -0.8}]}, "search": "21 relaxations at neighbouring places, 25 NEBs and 17 saddles, some of which may be the same", "hops": [{"hop": "F moves to another place", "its_move_Å": 2.74, "its_metals": {"kept": "Ga", "lost": "In2", "gained": "InGa"}, "saddles_on_the_way": 1, "film's_change": {"furthest_move": "F by 2.74 Å", "move_over_0.5_Å": "1 F and 3 O", "bonds_broken": "1 In–O and 4 Ga–O", "bonds_made": "7 In–O and 1 Ga–O"}, "saddle": {"its_unstable_mode_moves_most": "O", "its_anions": [{"atom": "F", "its_metals_(and_how_many_O_each_has)": "Ga at 2.04 Å (4 O), Ga at 2.07 Å (5 O), In at 2.29 Å (5 O)", "Bader_charge_e": -0.81}], "moving_O's_metals": "In at 2.10 Å (6 O), In at 2.10 Å (5 O)", "atoms_within_3.5_Å_of_the_moving_O_xyz": "O 0.00 0.00 0.00; In 0.36 0.97 -1.83; In 1.12 -0.59 1.67; Ga -0.27 2.30 0.85; Ga -1.32 -1.75 -1.15; O -1.51 -0.25 -2.26; O -0.83 1.27 2.28; O -1.30 2.34 -0.70; F 2.74 0.49 0.48; O 1.78 -0.59 -2.22; O -0.54 -1.73 2.27; In -2.15 -0.31 2.32; O 2.38 -2.05 0.58; O 0.15 -2.88 -1.52; Ga 3.06 -1.00 -0.87; In -2.95 1.17 -1.39; O 1.49 3.02 0.90", "imaginary_wavenumber_cm⁻¹": 190}, "end": {"it_is": "a fluoride ion", "its_anions": [{"atom": "F", "its_metals_(and_how_many_O_each_has)": "Ga at 2.13 Å (5 O), Ga at 2.21 Å (4 O), In at 2.25 Å (6 O)", "Bader_charge_e": -0.81}]}, "end_over_the_start_eV": {"r²SCAN": 1.09, "HSE06": 1.43, "DD-PBE0": 1.44, "HISS": 1.74, "HSE06, relaxed": 1.44}, "barrier_eV": {"r²SCAN": 1.51, "HSE06": 1.8, "DD-PBE0": 1.82, "HISS": 2.11, "HSE06, relaxed": 1.84}, "barrier's_range_across_methods": {"eV": 0.59, "percent_of_their_mean": 33}, "zero-point_change_eV": -0.09, "rates": {"100 °C": {"prefactor_THz": 140.0, "log10_of_the_rate_per_second": {"r²SCAN": -6.3, "HSE06": -10.2, "DD-PBE0": -10.4, "HISS": -14.3, "HSE06, relaxed": -10.8}, "range_in_decades": 8.0}, "250 °C": {"prefactor_THz": 100.0, "log10_of_the_rate_per_second": {"r²SCAN": -0.6, "HSE06": -3.4, "DD-PBE0": -3.5, "HISS": -6.3, "HSE06, relaxed": -3.8}, "range_in_decades": 5.7}, "400 °C": {"prefactor_THz": 87.0, "log10_of_the_rate_per_second": {"r²SCAN": 2.6, "HSE06": 0.4, "DD-PBE0": 0.3, "HISS": -1.8, "HSE06, relaxed": 0.1}, "range_in_decades": 4.5}}}, {"hop": "F moves to another place", "its_move_Å": 4.24, "its_metals": {"kept": "none", "lost": "In2Ga", "gained": "In4"}, "saddles_on_the_way": 1, "film's_change": {"furthest_move": "F by 4.24 Å", "move_over_0.5_Å": "1 F and 3 O", "bonds_broken": "1 In–O", "bonds_made": "3 In–O"}, "saddle": {"its_unstable_mode_moves_most": "F", "its_anions": [{"atom": "F", "its_metals_(and_how_many_O_each_has)": "Ga at 2.16 Å (4 O), In at 2.21 Å (5 O)", "Bader_charge_e": -0.81}], "atoms_within_3.5_Å_of_the_moving_F_xyz": "F 0.00 0.00 0.00; Ga -1.70 0.26 1.32; In -0.96 0.64 -1.88; O -1.79 1.46 -0.18; O 1.56 -1.82 -0.34; O -0.48 -1.01 2.28; O 1.59 1.63 1.24; In -0.05 2.68 0.52; O -0.86 -1.67 -2.09; In 2.75 -0.10 0.59; O 1.00 0.21 -2.70; Ga 1.11 -1.60 -2.19; O -0.90 1.61 2.43; In 0.91 -2.55 1.70; O 0.70 2.97 -1.49; In 0.75 0.38 3.34; O 2.28 -0.96 2.41", "imaginary_wavenumber_cm⁻¹": 117}, "end": {"it_is": "a fluoride ion", "its_anions": [{"atom": "F", "its_metals_(and_how_many_O_each_has)": "In at 2.24 Å (6 O), In at 2.29 Å (5 O), In at 2.36 Å (5 O), In at 2.42 Å (6 O)", "Bader_charge_e": -0.81}]}, "end_over_the_start_eV": {"r²SCAN": 0.92, "HSE06": 1.14, "DD-PBE0": 1.15, "HISS": 1.39}, "barrier_eV": {"r²SCAN": 1.81, "HSE06": 1.85, "DD-PBE0": 1.85, "HISS": 1.97, "HSE06, relaxed": 1.79}, "barrier's_range_across_methods": {"eV": 0.18, "percent_of_their_mean": 10}, "zero-point_change_eV": 0.01, "rates": {"100 °C": {"prefactor_THz": 2.3, "log10_of_the_rate_per_second": {"r²SCAN": -12.1, "HSE06": -12.6, "DD-PBE0": -12.7, "HISS": -14.3, "HSE06, relaxed": -11.9}, "range_in_decades": 2.4}, "250 °C": {"prefactor_THz": 2.4, "log10_of_the_rate_per_second": {"r²SCAN": -5.1, "HSE06": -5.4, "DD-PBE0": -5.5, "HISS": -6.6, "HSE06, relaxed": -4.9}, "range_in_decades": 1.7}, "400 °C": {"prefactor_THz": 2.4, "log10_of_the_rate_per_second": {"r²SCAN": -1.2, "HSE06": -1.4, "DD-PBE0": -1.5, "HISS": -2.4, "HSE06, relaxed": -1.0}, "range_in_decades": 1.3}}, "notes": ["At the end, relaxing in HSE06 led to another structure, with a move of 0.7 Å, so that has no value."]}], "barriers_of_the_other_hops_that_were_found,_in_r²SCAN_at_the_lower_cutoff_eV": [1.97, 2.42, 2.47]}], "note_on_the_runs": "A run of rough relaxations has up to four, with the time of all and the steps of the longest.", "run_times": ["rough r²SCAN relaxations of a search, in our DFT code, 6 runs (181 atoms): 190 to 1,084 s each on 4 vCPUs (AMD EPYC, Intel Xeon).", "rough r²SCAN bands, with their saddles and descents, in our DFT code, 25 runs (181 atoms): 427 to 9,346 s each on 4 vCPUs (AMD EPYC, Intel Xeon).", "r²SCAN saddle search and single point, in our DFT code, 2 runs (181 atoms): 292 to 547 s each on 8 vCPUs (AMD EPYC, Intel Xeon).", "single points in HSE06, DD-PBE0, HISS, with the search for lower states, in our DFT code, 4 runs (181 atoms): 40 to 56 s each on one H100.", "HSE06 saddle search and single point, in our DFT code, 2 runs (181 atoms): 34 to 52 s each on one H100.", "r²SCAN relaxation and single point, in our DFT code, 2 runs (181 atoms): 447 to 612 s each on 8 vCPUs (Intel Xeon).", "HSE06 relaxation and single point, in our DFT code, 2 runs (181 atoms): 26 s each on one H100.", "the whole cell's rough r²SCAN force constants, by finite differences, in our DFT code, 3 runs (181 atoms): 231 to 271 s each on one H100."]}